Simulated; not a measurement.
{"series": "Wet etching by HF with HCl, with 3 further water molecules: Si(NH₂)₃ bound to SiH₃ through a bridge", "what_changes": "the bridge", "about": "These values are gathered from the members' own records, and the series may have further members that aren't given here. A pair of members is compared in the methods that have both. The methods disagree on it if two put it in opposite orders, each by more than any stated margin, and it's otherwise too close to tell if one is within that margin. Signs are counted likewise. A percentage is null where the mean size is within the margin. Agreement between methods doesn't show that they're right.", "quantities": [{"quantity": "the free-energy barrier at 25 °C, in kJ/mol, as the largest rise from the separate reactants, their complex or an intermediate", "methods_and_checks": ["Each cluster is a free molecule, whose name gives the bond that breaks after a dash, or as atoms 1 and 2 of its SMILES, and one step's rate isn't a film's etch rate. The functionals' values are def2-TZVPD single points by PySCF 2.15.1, in SMD water unless another continuum is named, on B3LYP-D4's structures, which a learned potential proposed, and with B3LYP-D4's vibrations. Any CCSD(T) is Psi4 1.11's DLPNO, with MP2's correction to the basis limit and ωB97M-V's solvation. The separate reactants are the cluster alone, and the etchant with its waters, each at 1 mol/L but for water, which is pure. Every method's barrier is along the path whose top is the lowest found by ωB97M-V, though it may start from a minimum beside that path, and every method's highest free energy is on that same path, which needn't be the lowest by the other methods. These calculations missed their check against measurements. ωB97M-V's barriers are 13 kJ/mol (17%) off on average for molecules in water, and order 49 of 53 clearly different pairs rightly, but its differences are about as far off as the measured ones are large. Against films' etch rates it's 27 kJ/mol (30%) off for Si, Ge and their compounds, and 44 (54%) too low for metals' oxides. It orders only 24 of 35 clear pairs of films rightly, and wrongly makes nitride faster than silica in dilute HF, and Ge slower than Si in H₂O₂.", "The etchant's parts start together, and the cost of bringing them together from a dilute bath is left out."]}, {"quantity": "the path's highest free energy above the separate reactants at 25 °C, in kJ/mol", "methods_and_checks": ["Each cluster is a free molecule, whose name gives the bond that breaks after a dash, or as atoms 1 and 2 of its SMILES, and one step's rate isn't a film's etch rate. The functionals' values are def2-TZVPD single points by PySCF 2.15.1, in SMD water unless another continuum is named, on B3LYP-D4's structures, which a learned potential proposed, and with B3LYP-D4's vibrations. Any CCSD(T) is Psi4 1.11's DLPNO, with MP2's correction to the basis limit and ωB97M-V's solvation. The separate reactants are the cluster alone, and the etchant with its waters, each at 1 mol/L but for water, which is pure. Every method's barrier is along the path whose top is the lowest found by ωB97M-V, though it may start from a minimum beside that path, and every method's highest free energy is on that same path, which needn't be the lowest by the other methods. These calculations missed their check against measurements. ωB97M-V's barriers are 13 kJ/mol (17%) off on average for molecules in water, and order 49 of 53 clearly different pairs rightly, but its differences are about as far off as the measured ones are large. Against films' etch rates it's 27 kJ/mol (30%) off for Si, Ge and their compounds, and 44 (54%) too low for metals' oxides. It orders only 24 of 35 clear pairs of films rightly, and wrongly makes nitride faster than silica in dilute HF, and Ge slower than Si in H₂O₂.", "The etchant's parts start together, and the cost of bringing them together from a dilute bath is left out."], "members": [{"member": "Si(NH₂)₃–OSiH₃", "ωB97M-V": -19.1, "PBE0-D3(BJ)": -13.5, "r²SCAN-D4": -12.2, "LC-ωPBE-D3(BJ)": -21.2, "ωB97M-V in C-PCM": -13.4}, {"member": "Si(NH₂)₃–NHSiH₃", "ωB97M-V": -29.2, "PBE0-D3(BJ)": -21.7, "r²SCAN-D4": -23.4, "LC-ωPBE-D3(BJ)": -29.0}, {"member": "Si(NH₂)₃–N(SiH₃)₂", "ωB97M-V": -17.2, "PBE0-D3(BJ)": -13.6, "r²SCAN-D4": -12.2, "LC-ωPBE-D3(BJ)": -19.8, "ωB97M-V in C-PCM": -21.0}]}]}